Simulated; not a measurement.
{"formula": "Ba9SrTi10O30", "space_group": "P4", "property": "relaxed structure and ground state", "method": {"name": "r²SCANh", "program": "dft", "in_general": "The crystal is relaxed with density functional theory in a plane-wave PAW code, using r²SCANh, a hybrid of r²SCAN with a tenth of exact exchange, with spin. DFT starts from a learned potential's guess (PET-MAD or PET-OMat) where that lies near the starting structure, and from the starting structure too where the guess goes far. A few collinear magnetic orders are tried wherever a moment survives, and the relaxation keeps the starting symmetry unless such an order lowers it. All this is at 0 K, for perfectly ordered crystals, without zero-point energy, spin–orbit coupling, a Hubbard U or long-range dispersion forces. Here r²SCAN relaxes each crystal first and searches its magnetic orders. r²SCANh then relaxes it again on a coarser k-mesh, and its energy is corrected to the usual mesh by the change that r²SCAN shows between the two. That leaves an error of about 2 meV per atom in an insulator, and up to 20 in a metal. Where both functionals give a crystal no moments and a gap of over 0.15 eV, and r²SCAN shows that the coarser mesh displaces its structure, that is corrected in the same way.", "caveats": ["The real crystal has Ba and Sr at random. This is an ordered model of it, in a supercell of ten formula units."]}, "structure": {"cell": {"a": 8.843, "c": 8.168}, "sites": [["Ba", "1a", 0, 0, 0], ["Ba", "4d", 0.1995, 0.4008, -0.0005], ["Ba", "4d", 0.1997, 0.4005, 0.5], ["Sr", "1a", 0, 0, 0.4921], ["Ti", "1b", 0.5, 0.5, 0.2411], ["Ti", "1b", 0.5, 0.5, 0.7404], ["Ti", "4d", 0.0998, 0.7013, 0.2424], ["Ti", "4d", 0.0992, 0.7023, 0.7391], ["O", "1b", 0.5, 0.5, 0.0184], ["O", "1b", 0.5, 0.5, 0.5182], ["O", "2c", 0, 0.5, 0.2616], ["O", "2c", 0, 0.5, 0.7578], ["O", "4d", 0.0986, 0.1975, 0.2641], ["O", "4d", 0.0991, 0.1988, 0.7592], ["O", "4d", 0.0995, 0.7012, 0.0197], ["O", "4d", 0.0988, 0.7052, 0.5173], ["O", "4d", 0.3003, 0.6011, 0.2607], ["O", "4d", 0.3, 0.6011, 0.7594]], "relaxed_in": "r²SCANh", "starting_structure": "a guess, made by putting Sr on some of the Ba sites of a supercell of BaTiO3", "before_relaxation": {"space_group": "P4", "cell": {"a": 8.901, "c": 8.027}, "sites": [["Ba", "1a", 0, 0, 0], ["Ba", "4d", 0.2, 0.4, 0], ["Ba", "4d", 0.2, 0.4, 0.5], ["Sr", "1a", 0, 0, 0.5], ["Ti", "1b", 0.5, 0.5, 0.239], ["Ti", "1b", 0.5, 0.5, 0.739], ["Ti", "4d", 0.1, 0.7, 0.239], ["Ti", "4d", 0.1, 0.7, 0.739], ["O", "1b", 0.5, 0.5, 0.0105], ["O", "1b", 0.5, 0.5, 0.5105], ["O", "2c", 0, 0.5, 0.256], ["O", "2c", 0, 0.5, 0.756], ["O", "4d", 0.1, 0.2, 0.256], ["O", "4d", 0.1, 0.2, 0.756], ["O", "4d", 0.1, 0.7, 0.0105], ["O", "4d", 0.1, 0.7, 0.5105], ["O", "4d", 0.3, 0.6, 0.256], ["O", "4d", 0.3, 0.6, 0.756]]}}, "values": {"volume_Å3_per_atom": 12.77, "density_g_per_cm3": 5.93, "band_gap_eV": 3.09, "magnetic_order": "none"}, "notes_on_the_results": {"notes": ["Relaxed Ba₉SrTi₁₀O₃₀: space group P4, 50 atoms in the primitive cell, 12.77 Å³ per atom, 5.93 g/cm³", "Neighbours: Ba1, Ba2 and Ba3 have 12 O at 2.77 to 2.95 Å [BaO₁₂ cuboctahedron]. Sr has 12 O (4 at 2.70, 4 at 2.76 and 4 at 2.94 Å) [SrO₁₂ cuboctahedron]. Ti1, Ti2, Ti3 and Ti4 have 6 O (5 at 1.81 to 2.00 and 1 at 2.25 to 2.29 Å) [TiO₆ octahedron, uneven bonds, angles 84 to 95°]. O1, O2 and O7 have 2 Ti (1 at 1.82 and 1 at 2.26 to 2.29 Å) (180° apart) and 4 Ba at 2.79 to 2.81 Å. O3, O4, O9 and O10 have 2 Ti at 1.99 to 2.00 Å (171° apart) and 4 Ba at 2.77 to 2.91 Å. O5 and O6 have 2 Ti at 1.97 to 1.98 Å (170° apart), 1 Sr at 2.70 to 2.94 Å and 3 Ba at 2.78 to 2.95 Å. O8 has 2 Ti at 1.81 and 2.25 Å (178° apart), 1 Sr at 2.76 Å and 3 Ba (2 at 2.80 and 1 at 2.84 Å). The shortest Ba–Ti distance is 3.41 Å, Sr–Ti 3.43 Å, Ti–Ti 3.92 Å, Ba–Ba 3.94 Å and Ba–Sr 3.96 Å.", "Formation energy: −3.434 eV per atom, from bcc Ba (space group Im-3m), fcc Sr (space group Fm-3m, ferromagnetic in the lowest state that our search found in r²SCANh, unlike the real metal; the moments lower it by about 15 meV per atom), hcp Ti (space group P6_3/mmc) and O₂ molecules.", "Magnetism: no moments.", "r²SCAN had relaxed the crystal to 12.87 Å³ per atom.", "Band gap (r²SCANh): 3.09 eV. Whether it is direct is left open, since the calculated cell is nearly 10 copies of a smaller one, whose bands it folds together. On this structure r²SCAN's gap is 2.26 eV."]}, "run_times": {"this_calculation": ["The learned potential PET-MAD, first guess at the structure, which DFT may not use (50 atoms): 13 s on 4 vCPUs (AMD EPYC).", "r²SCAN single point, 4 runs (50 atoms): from 19 s (3×3×3 k-mesh) to 43 s (3×3×3 k-mesh, spin-polarised) on 16 vCPUs, summing to 1.9 min.", "r²SCAN relaxation (50 atoms, 3×3×3 k-mesh, 7 steps): 86 s on 16 vCPUs (AMD EPYC).", "r²SCANh relaxation (50 atoms, 3×3×3 k-mesh, 6 steps): 19 min on 32 vCPUs (Intel Xeon).", "r²SCAN single point with band energies, 5 runs (50 atoms, 3×3×3 k-mesh): from 23 s (bands at 6 k-points) to 49 s (bands at 31 k-points) on 16 vCPUs (AMD EPYC), summing to 2.9 min.", "r²SCANh single point with band energies (50 atoms, 3×3×3 k-mesh, bands at 6 k-points): 4.4 min on 32 vCPUs (AMD EPYC).", "Together these used 14 vCPU-hours."]}}